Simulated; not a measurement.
{"formula": "AcAg(SeO4)2", "space_group": "P-1", "property": "Bader charges", "method": {"name": "r²SCAN, with Bader's analysis of the density", "program": "our DFT code", "known_error": "In our tests on over 100 crystals, our DFT code's and VASP's mean charges of an element differed by 0.01 e in the median, and by about 0.3 e at most, in perchlorates, where our DFT code's match a calculation with all the electrons."}, "notes": ["Sites are numbered by element in the order of the structure's list, and are given only where an element's atoms differ by 0.05 e or more.", "A Bader charge is not an oxidation state: in a salt it's usually smaller, and in an alloy it also counts how the atoms share the space.", "Our own script averages the atoms' charges, and gives any maximum of the density on a bond between two like atoms of a non-metal or metalloid to those atoms.", "The values leave out spin–orbit coupling.", "The remaining notes are on the crystal's structure and ground state.", "r²SCAN puts Cu's and Ag's filled d levels too high, so such a compound's gap is typically 0.8 to 1.5 eV too narrow, and can close."], "caution": "The crystal's structure or ground state is in some doubt; see the notes after the results.", "structure": {"cell": {"a": 6.893, "b": 7.413, "c": 7.08, "alpha": 88.68, "beta": 75.32, "gamma": 86.96}, "sites": [["Ag", "2i", 0.0982, 0.1576, 0.2161], ["Ac", "2i", 0.3771, 0.6786, 0.2795], ["Se", "2i", 0.1227, 0.333, 0.6965], ["Se", "2i", 0.3868, 0.827, 0.8087], ["O", "2i", 0.0152, 0.1781, 0.5993], ["O", "2i", 0.0567, 0.5083, 0.2333], ["O", "2i", 0.2277, 0.2587, 0.8699], ["O", "2i", 0.2237, 0.8818, 1.0149], ["O", "2i", 0.2685, 0.7935, 0.6395], ["O", "2i", 0.3208, 0.4089, 0.533], ["O", "2i", 0.439, 0.0271, 0.2692], ["O", "2i", 0.5045, 0.362, 0.1258]], "relaxed_in": "r²SCAN", "starting_structure": "a guess, made by putting other elements into another crystal's structure, and relaxing or resizing it with learned potentials"}, "values": {"mean_charges_e": {"Ag": 0.8, "Ac": 2.45, "Se": 2.95, "O": -1.14}, "charges_of_unlike_sites_e": {"O1": -1.11, "O2": -1.13, "O3": -1.12, "O4": -1.13, "O5": -1.14, "O6": -1.19, "O7": -1.14, "O8": -1.18}, "mean_basin_volumes_Å3": {"Ag": 18.8, "Ac": 20.7, "Se": 8.3, "O": 14.8}}, "ground_state": {"method": "r²SCAN", "program": "our DFT code", "energy_above_hull_meV_per_atom": 0, "magnetic_order": "none"}, "notes_on_the_results": {"notes": ["The remaining notes are on the crystal's structure and ground state.", "The crystal's relaxation moved far from the starting structure."]}, "run_times": {"this_property": ["Our DFT code, r²SCAN single point with Bader charges (24 atoms, 120 k-points): 52 s on 16 vCPUs (Intel Xeon)."]}}